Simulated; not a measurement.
{"material": "Pnnm CaCl₂(010) on P-1 HfZrO₄(110) [baddeleyite (110)]", "family": "junctions of semiconductors and insulators", "design": {"substrate": "HfZrO4", "film": "CaCl2", "fit": 1}, "method": "One abrupt interface between two stoichiometric slabs in vacuum, at 0 K, with the film strained to the substrate. Indices are on the axes of each space group's standard setting. Each crystal was relaxed beforehand in r²SCAN+rVV10 in VASP. The learned potential PET-MAD ranked its faces and endings, and with D3 chose the arrangement, and but for magnetic metals and some other magnets set the film's thinning and inner displacements and each slab's far face, which DFT holds as they are. r²SCAN+rVV10 in our DFT code (PAW, 480 eV, dipole correction) relaxed up to 6 Å on each side of the interface, and the same atoms of each slab alone, for up to three pairs of endings. The values are those of the pair with the highest work of separation less the cost of its two cuts, which is the potential's less what the bare slabs gain in DFT. Band edges are those of the unstrained bulk crystals in HSE06, plus any spin–orbit shift from r²SCAN in VASP, lined up by the atoms' potentials in each slab's middle, and followed to the interface along any field there.", "check_against_measurements": {"summary": "The valence offsets were compared with published measurements on 103 pairs, whatever face was measured, and the conduction offsets on 40, many of them derived from measured gaps. They were 0.91 and 0.93 eV off (root mean square). Half of the valence offsets were within 0.38 eV, but 19 missed by over 1 eV, and the worst by 3.9 eV. Sorted afterwards, those with a face that is said to be made neutral by a partly filled plane, or with a warning of a field, did no better than predicting no change, and those with a gap of over 6 eV were about 1.2 eV off. The work and the dipole are unchecked. About a fifth of the library was added after this comparison: most of its magnets, ordered alloys and semimetals, every crystal of over 24 atoms, and those with Pr, Nd or a noble gas.", "properties": {"valence offset": {"bar": "missed, with a mean error in a change of 0.92 eV, against a bar of 0.35 and 1.76 for predicting no change", "least_change_taken_as_resolved": "0.95 eV"}, "conduction offset": {"bar": "missed, with a mean error in a change of 0.70 eV, against a bar of 0.35 and 1.42 for predicting no change", "least_change_taken_as_resolved": "0.95 eV"}}}, "warnings": ["HfZrO₄ is a small ordered cell, which stands for a crystal whose mixed atoms are usually disordered. Its gap and band edges may differ from a random one's by a few tenths of an eV.", "Nothing tests how far the two crystals would react in time, or whether this interface could be grown. Other faces, endings or oxygen contents can give very different values."], "caution": "Some of these results are doubtful; see the notes after them.", "substrate": {"formula": "HfZrO4", "space_group": "P-1", "lattice_lengths_A": [5.118, 5.194, 5.295], "face": "(110)", "cells_in_the_ending": 1, "outer_planes_before_relaxing": "ZrO₃, Hf at 0.5 Å, O at 0.8 Å, O at 1.5 Å", "on_the_relaxed_bare_face": "each element's outermost atom lies at a depth of 0.0 Å for O, 0.4 Å for Zr and 0.5 Å for Hf", "hse06_gap_eV": 5.37, "r2scan_rvv10_gap_without_spin_orbit_coupling_eV": 4.29, "spin_orbit_coupling_included": true, "bare_ionisation_energy_eV": 6.95, "bare_electron_affinity_eV": 1.58}, "film": {"formula": "CaCl2", "space_group": "Pnnm", "lattice_lengths_A": [6.204, 6.471, 4.142], "face": "(010)", "cells_in_the_ending": 1, "outer_planes_before_relaxing": "Cl, Ca at 1.1 Å, Cl at 2.2 Å", "on_the_relaxed_bare_face": "each element's outermost atom lies at a depth of 0.0 Å for Cl and 1.3 Å for Ca", "note": "The lattice lengths are the unstrained crystal's, and the bare levels the strained film's.", "hse06_gap_eV": 7.04, "r2scan_rvv10_gap_without_spin_orbit_coupling_eV": 6.0, "spin_orbit_coupling_included": false, "bare_ionisation_energy_eV": 9.06, "bare_electron_affinity_eV": 2.01}, "fit": "3 cells of CaCl₂(010) on 2 of HfZrO₄(110), with [101] along [1-10], in 76.6 Å² and 174 atoms; the film is strained by +3.5% and −4.0% in the plane and +0.2% along its normal", "values": {"valence_offset_eV": -1.49, "conduction_offset_eV": 0.18, "work_of_separation_J_per_m2": 0.94, "shortest_distance_across_A": 2.27, "interface_dipole_eV": 0.61, "alignment": "straddling (type I), with the lower conduction edge in HfZrO₄ and the higher valence edge in HfZrO₄"}, "standard_errors": {}, "definitions": {"valence_offset_eV": "The film's valence edge less the substrate's.", "conduction_offset_eV": "The film's conduction edge less the substrate's.", "work_of_separation_J_per_m2": "The energy to part the interface into two relaxed slabs, with the film still strained.", "shortest_distance_across_A": "The shortest distance between an atom of the substrate and one of the film.", "interface_dipole_eV": "How far joining raises the film's levels against the substrate's, from where a common vacuum level puts them."}, "search": ["the learned potential PET-MAD, with D3's dispersion, relaxed 32 placings, and has a work of separation of 0.95 J/m² for this one", "HfZrO₄ ends, before relaxing and in one cell of its face, in ZrO₃, Hf at 0.5 Å, O at 0.8 Å, O at 1.5 Å", "CaCl₂ ends, before relaxing and in one cell of its face, in Cl, Ca at 1.1 Å, Cl at 2.2 Å", "HfZrO₄'s indices are on its ordered cell's axes, and its (110) is the (110) face of its parent baddeleyite"], "other_endings": [], "bonding": "shortest distance across 2.27 Å (Ca–O, the film's atom first); contacts within 1.17 times their covalent radii and 0.7 Å of both atoms' shortest: Ca–O 6.5 per nm² at 2.27–2.38 Å, Cl–Zr 2.6 per nm² at 2.53–2.57 Å, Cl–Hf 2.6 per nm² at 2.59–2.64 Å", "structure": {"cell_A": [[0.821, 7.237, 0.0], [-10.589, 0.0, 0.0], [0.0, 0.0, 50.4]], "symbols": "O O O Zr Hf O O Hf Zr O O O O O O Zr Hf O O Hf Zr O O O O O O Zr Hf O O Hf Zr O O O O O O Zr Hf O O Hf Zr O O O O O O Zr Hf O O Hf Zr O O O O O O Zr Hf O O Hf Zr O O O O O O Zr Hf O O Hf Zr O O O O O O Zr Hf O O Hf Zr O O O O O O Zr Hf O O Hf Zr O O O O O O Zr Hf O O Hf Zr O O O Cl Ca Cl Cl Ca Cl Cl Ca Cl Cl Ca Cl Cl Ca Cl Cl Ca Cl Cl Ca Cl Cl Ca Cl Cl Ca Cl Cl Ca Cl Cl Ca Cl Cl Ca Cl Cl Ca Cl Cl Ca Cl Cl Ca Cl Cl Ca Cl Cl Ca Cl Cl Ca Cl", "substrate_atoms": 120, "positions_from_the_learned_potential_A": [[-2.73, 4.17, 6.69], [-0.22, 4.26, 6.74], [-3.02, 7.14, 6.82], [-1.39, 2.58, 7.06], [-1.48, 5.89, 7.2], [-1.25, 0.48, 7.02], [-5.01, 2.27, 8.18], [-4.04, 4.07, 8.32], [-4.87, 0.23, 8.46], [-2.39, 2.7, 8.71], [-0.02, 5.78, 8.78], [-2.64, 5.69, 8.89], [-3.68, 0.66, 10.25], [-1.04, 0.75, 10.32], [-4.04, 3.63, 10.4], [-1.41, 6.22, 10.56], [-2.33, 2.38, 10.75], [-1.41, 4.19, 10.99], [0.34, 5.94, 11.72], [-4.9, 0.52, 12.03], [0.33, 3.95, 12.21], [-2.32, 6.56, 12.33], [-0.9, 2.16, 12.43], [-3.54, 2.22, 12.48], [-3.68, 4.41, 13.88], [-1.04, 4.47, 13.93], [-4.91, 0.07, 14.03], [-2.26, 2.68, 14.15], [-2.33, 6.11, 14.34], [-2.27, 0.68, 14.65], [-0.5, 2.43, 15.34], [0.39, 4.24, 15.65], [-0.5, 0.43, 15.84], [-3.16, 3.04, 15.96], [-0.91, 5.88, 16.05], [-3.56, 5.94, 16.1], [-4.52, 0.89, 17.51], [-1.87, 0.95, 17.56], [0.38, 3.79, 17.65], [-2.28, 6.4, 17.77], [-3.17, 2.59, 17.96], [-2.29, 4.4, 18.27], [-0.51, 6.15, 18.95], [-0.44, 0.73, 19.28], [-0.52, 4.13, 19.45], [-3.16, 6.78, 19.59], [-1.74, 2.35, 19.68], [-4.38, 2.43, 19.74], [-4.56, 4.64, 21.06], [-1.89, 4.6, 21.16], [-0.48, 0.29, 21.27], [-3.13, 2.9, 21.48], [-3.19, 6.27, 21.59], [-3.15, 0.88, 21.98], [-1.28, 2.58, 22.7], [-0.45, 4.43, 22.86], [-1.43, 0.55, 23.06], [-3.92, 3.5, 23.21], [-1.79, 6.0, 23.21], [-4.46, 6.17, 23.26], [-8.02, 4.17, 6.69], [-5.51, 4.26, 6.74], [-8.31, 7.14, 6.82], [-6.69, 2.58, 7.06], [-6.78, 5.89, 7.2], [-6.55, 0.48, 7.02], [-10.31, 2.27, 8.18], [-9.34, 4.07, 8.32], [-10.16, 0.23, 8.46], [-7.68, 2.7, 8.71], [-5.31, 5.78, 8.78], [-7.94, 5.69, 8.89], [-8.98, 0.66, 10.25], [-6.34, 0.75, 10.32], [-9.34, 3.63, 10.4], [-6.7, 6.22, 10.56], [-7.63, 2.38, 10.75], [-6.7, 4.19, 10.99], [-4.96, 5.94, 11.72], [-10.19, 0.52, 12.03], [-4.96, 3.95, 12.21], [-7.62, 6.56, 12.33], [-6.19, 2.16, 12.43], [-8.84, 2.22, 12.48], [-8.98, 4.41, 13.88], [-6.33, 4.47, 13.93], [-10.2, 0.07, 14.03], [-7.56, 2.68, 14.15], [-7.63, 6.11, 14.34], [-7.57, 0.68, 14.65], [-5.79, 2.43, 15.34], [-4.91, 4.24, 15.65], [-5.8, 0.43, 15.84], [-8.45, 3.04, 15.96], [-6.21, 5.88, 16.05], [-8.85, 5.94, 16.1], [-9.81, 0.89, 17.51], [-7.16, 0.95, 17.56], [-4.92, 3.79, 17.65], [-7.57, 6.4, 17.77], [-8.46, 2.59, 17.96], [-7.58, 4.4, 18.27], [-5.8, 6.15, 18.94], [-5.74, 0.74, 19.25], [-5.82, 4.14, 19.45], [-8.44, 6.78, 19.61], [-7.04, 2.36, 19.69], [-9.67, 2.45, 19.75], [-9.87, 4.64, 21.12], [-7.18, 4.64, 21.18], [-5.77, 0.29, 21.24], [-8.42, 2.94, 21.5], [-8.52, 6.32, 21.64], [-8.46, 0.92, 21.99], [-6.62, 2.6, 22.7], [-5.69, 4.43, 22.85], [-6.67, 0.54, 22.97], [-9.18, 3.57, 23.28], [-7.07, 6.06, 23.27], [-9.78, 6.23, 23.36], [-6.19, 5.96, 43.71], [-8.45, 6.32, 42.4], [-7.82, 3.79, 41.48], [-8.14, 0.21, 40.21], [-8.84, 2.65, 39.23], [-9.58, 5.02, 38.15], [-5.91, 6.23, 37.08], [-8.43, 6.27, 36.0], [-7.7, 3.91, 34.91], [-8.11, 0.29, 33.84], [-8.84, 2.66, 32.75], [-9.58, 5.02, 31.67], [-5.91, 6.23, 30.59], [-8.63, 5.96, 29.42], [-7.53, 3.45, 28.48], [-7.95, 7.02, 27.06], [-8.53, 5.12, 24.9], [-1.94, 0.73, 25.52], [-10.27, 1.14, 43.71], [-1.94, 1.49, 42.4], [-0.48, 6.2, 41.48], [-0.81, 2.62, 40.21], [-1.5, 5.06, 39.23], [-3.06, 0.2, 38.15], [-9.99, 1.41, 37.08], [-1.92, 1.45, 36.0], [-0.37, 6.32, 34.91], [-0.78, 2.7, 33.84], [-1.51, 5.07, 32.75], [-3.06, 0.2, 31.67], [-9.99, 1.41, 30.59], [-1.87, 1.36, 29.52], [-0.5, 6.19, 28.63], [-0.68, 4.26, 25.48], [-3.15, 5.63, 25.05], [-5.76, 0.93, 25.33], [-2.93, 3.55, 43.71], [-5.19, 3.91, 42.4], [-4.56, 1.38, 41.48], [-4.06, 5.03, 40.21], [-5.58, 0.23, 39.23], [-6.32, 2.61, 38.15], [-2.65, 3.82, 37.08], [-5.18, 3.86, 36.0], [-4.44, 1.49, 34.91], [-4.03, 5.11, 33.84], [-5.59, 0.24, 32.75], [-6.32, 2.61, 31.67], [-2.65, 3.82, 30.59], [-5.05, 4.0, 29.46], [-4.06, 1.97, 28.1], [-3.98, 5.81, 27.77], [-6.42, 0.76, 27.86], [-5.94, 4.3, 25.42]], "relaxed_positions_A": [[-2.73, 4.17, 6.69], [-0.22, 4.26, 6.74], [-3.02, 7.14, 6.82], [-1.39, 2.58, 7.06], [-1.48, 5.89, 7.2], [-1.25, 0.48, 7.02], [-5.01, 2.27, 8.18], [-4.04, 4.07, 8.32], [-4.87, 0.23, 8.46], [-2.39, 2.7, 8.71], [-0.02, 5.78, 8.78], [-2.64, 5.69, 8.89], [-3.68, 0.66, 10.25], [-1.04, 0.75, 10.32], [-4.04, 3.63, 10.4], [-1.41, 6.22, 10.56], [-2.33, 2.38, 10.75], [-1.41, 4.19, 10.99], [0.34, 5.94, 11.72], [-4.9, 0.52, 12.03], [0.33, 3.95, 12.21], [-2.32, 6.56, 12.33], [-0.9, 2.16, 12.43], [-3.54, 2.22, 12.48], [-3.68, 4.41, 13.88], [-1.04, 4.47, 13.93], [-4.91, 0.07, 14.03], [-2.26, 2.68, 14.15], [-2.33, 6.11, 14.34], [-2.27, 0.68, 14.65], [-0.5, 2.43, 15.34], [0.39, 4.24, 15.65], [-0.5, 0.43, 15.84], [-3.16, 3.04, 15.96], [-0.91, 5.88, 16.05], [-3.56, 5.94, 16.1], [-4.52, 0.89, 17.51], [-1.87, 0.95, 17.56], [0.38, 3.79, 17.65], [-2.28, 6.4, 17.77], [-3.17, 2.59, 17.96], [-2.29, 4.4, 18.27], [-0.5, 6.14, 18.95], [-0.44, 0.72, 19.28], [-0.52, 4.13, 19.45], [-3.15, 6.78, 19.59], [-1.74, 2.35, 19.68], [-4.39, 2.43, 19.75], [-4.55, 4.64, 21.06], [-1.88, 4.61, 21.15], [-0.48, 0.28, 21.27], [-3.13, 2.9, 21.47], [-3.19, 6.27, 21.58], [-3.15, 0.89, 21.97], [-1.27, 2.58, 22.7], [-0.44, 4.42, 22.85], [-1.43, 0.54, 23.06], [-3.9, 3.51, 23.2], [-1.78, 6.0, 23.2], [-4.46, 6.18, 23.26], [-8.02, 4.17, 6.69], [-5.51, 4.26, 6.74], [-8.31, 7.14, 6.82], [-6.69, 2.58, 7.06], [-6.78, 5.89, 7.2], [-6.55, 0.48, 7.02], [-10.31, 2.27, 8.18], [-9.34, 4.07, 8.32], [-10.16, 0.23, 8.46], [-7.68, 2.7, 8.71], [-5.31, 5.78, 8.78], [-7.94, 5.69, 8.89], [-8.98, 0.66, 10.25], [-6.34, 0.75, 10.32], [-9.34, 3.63, 10.4], [-6.7, 6.22, 10.56], [-7.63, 2.38, 10.75], [-6.7, 4.19, 10.99], [-4.96, 5.94, 11.72], [-10.19, 0.52, 12.03], [-4.96, 3.95, 12.21], [-7.62, 6.56, 12.33], [-6.19, 2.16, 12.43], [-8.84, 2.22, 12.48], [-8.98, 4.41, 13.88], [-6.33, 4.47, 13.93], [-10.2, 0.07, 14.03], [-7.56, 2.68, 14.15], [-7.63, 6.11, 14.34], [-7.57, 0.68, 14.65], [-5.79, 2.43, 15.34], [-4.91, 4.24, 15.65], [-5.8, 0.43, 15.84], [-8.45, 3.04, 15.96], [-6.21, 5.88, 16.05], [-8.85, 5.94, 16.1], [-9.81, 0.89, 17.51], [-7.16, 0.95, 17.56], [-4.92, 3.79, 17.65], [-7.57, 6.4, 17.77], [-8.46, 2.59, 17.96], [-7.58, 4.4, 18.27], [-5.79, 6.15, 18.93], [-5.74, 0.74, 19.25], [-5.82, 4.14, 19.44], [-8.43, 6.78, 19.61], [-7.04, 2.36, 19.69], [-9.67, 2.45, 19.76], [-9.85, 4.64, 21.11], [-7.17, 4.65, 21.17], [-5.77, 0.29, 21.24], [-8.41, 2.94, 21.48], [-8.51, 6.32, 21.63], [-8.46, 0.93, 21.99], [-6.6, 2.61, 22.69], [-5.68, 4.44, 22.84], [-6.67, 0.55, 22.97], [-9.16, 3.57, 23.27], [-7.07, 6.06, 23.26], [-9.78, 6.23, 23.36], [-6.19, 5.94, 43.73], [-8.45, 6.29, 42.43], [-7.82, 3.76, 41.51], [-8.15, 0.18, 40.24], [-8.84, 2.62, 39.26], [-9.58, 5.0, 38.18], [-5.91, 6.2, 37.11], [-8.44, 6.25, 36.02], [-7.71, 3.88, 34.94], [-8.12, 0.26, 33.86], [-8.85, 2.63, 32.78], [-9.58, 5.0, 31.7], [-5.91, 6.2, 30.62], [-8.63, 5.94, 29.44], [-7.53, 3.44, 28.5], [-7.97, 7.0, 27.08], [-8.52, 5.12, 24.89], [-2.03, 0.72, 25.52], [-10.27, 1.11, 43.73], [-1.94, 1.47, 42.43], [-0.49, 6.17, 41.51], [-0.81, 2.59, 40.24], [-1.51, 5.03, 39.26], [-3.07, 0.17, 38.18], [-9.99, 1.38, 37.11], [-1.93, 1.42, 36.02], [-0.37, 6.29, 34.94], [-0.78, 2.67, 33.86], [-1.51, 5.04, 32.78], [-3.07, 0.17, 31.7], [-9.99, 1.38, 30.62], [-1.88, 1.33, 29.56], [-0.51, 6.17, 28.66], [-0.66, 4.25, 25.47], [-3.14, 5.64, 25.04], [-5.78, 0.96, 25.35], [-2.94, 3.53, 43.73], [-5.2, 3.88, 42.43], [-4.56, 1.35, 41.51], [-4.07, 5.01, 40.24], [-5.59, 0.21, 39.26], [-6.32, 2.59, 38.18], [-2.66, 3.79, 37.11], [-5.18, 3.84, 36.02], [-4.45, 1.47, 34.94], [-4.04, 5.09, 33.86], [-5.59, 0.22, 32.78], [-6.32, 2.59, 31.7], [-2.66, 3.79, 30.62], [-5.05, 3.98, 29.49], [-4.08, 1.93, 28.15], [-3.99, 5.79, 27.78], [-6.43, 0.73, 27.87], [-5.93, 4.31, 25.42]], "largest_force_eV_per_A": 0.065}, "notes_on_the_results": {"warnings": ["The joined cell has rearranged, moving an atom of Cl in CaCl₂ by 3.7 Å, and another search could end elsewhere.", "The crystals have begun to react or mix, and the values include that. These atoms have lost at least half of their shortest bonds to their own crystal, and are bonded to the other: 1 Cl of CaCl₂ (from Ca to Zr)."]}, "run_times": ["structure search with the learned potential PET-MAD and D3 (174 atoms): 591 s on 16 vCPUs (AMD EPYC).", "r²SCAN+rVV10 potentials and edges of a bulk crystal in our DFT code, 2 runs (6 to 12 atoms): 4 to 6 s each on 16 vCPUs (AMD EPYC).", "HSE06 band edges of a bulk crystal in our DFT code, 2 runs (6 to 12 atoms): 8 to 9 s each on 16 vCPUs (AMD EPYC).", "r²SCAN+rVV10 relaxation of a slab in our DFT code, 3 runs (54 to 174 atoms): 27 to 384 s each on 16 vCPUs (AMD EPYC, Intel Xeon).", "r²SCAN+rVV10 single point of a slab in our DFT code, 3 runs (54 to 174 atoms): 30 to 230 s each on 16 vCPUs (AMD EPYC, Intel Xeon)."]}